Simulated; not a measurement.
{"material": "Pm-3m MgAu(110) on C2/c Y₂GeO₅(20-1)", "family": "metals on semiconductors and insulators", "design": {"substrate": "Y2GeO5", "film": "MgAu", "fit": 1}, "method": "One abrupt interface between two stoichiometric slabs in vacuum, at 0 K, with the film strained to the substrate. Indices are on the axes of each space group's standard setting. Each crystal was relaxed beforehand in r²SCAN+rVV10 in VASP. The learned potential PET-MAD ranked its faces and endings, and with D3 chose the arrangement, and but for magnetic metals and some other magnets set the film's thinning and inner displacements and each slab's far face, which DFT holds as they are. r²SCAN+rVV10 in our DFT code (PAW, 480 eV, dipole correction) relaxed up to 6 Å on each side of the interface, and the same atoms of each slab alone, for up to three pairs of endings. The values are those of the pair with the highest work of separation less the cost of its two cuts, which is the potential's less what the bare slabs gain in DFT. Band edges are those of the unstrained bulk crystals in HSE06, plus any spin–orbit shift from r²SCAN in VASP, lined up by the atoms' potentials in each slab's middle, and followed to the interface along any field there.", "check_against_measurements": {"summary": "The barriers were compared with published measurements on 249 pairs, whatever face was measured and with a pair's two barriers related by its measured gap, and were 0.45 eV off for electrons and 0.53 for holes (root mean square), with the largest misses on wide gaps. Their differences between two substrates under one metal beat predicting none, though for electrons only narrowly without the gaps of over 5 eV, but those between two metals on one substrate didn't: they were 0.44 eV off against 0.38, though 70% of those measured at 0.2 eV or more had the right sign. The works were compared with those of 62 pairs, mostly from liquid drops on ceramics or glass and then raised by 28% (the median by which the solid metals' calculated surface energies exceed their liquids' measured surface tensions), and were 0.76 J/m² too high on average, most of all on nitrides, SiC and diamond, and their differences were worse than predicting none (1.04 against 0.54 J/m²). The dipole is unchecked. Where two metals' barriers were calculated to differ by 0.65 eV or more, the measured difference was typically a third of that, so a ranking of metals is the calculation's, and may not hold in real contacts. The 25 electron barriers that were calculated at 0.6 eV or less, with 1.5 eV or more for holes, were 0.5 eV too low on average. About a fifth of the library was added after this comparison: most of its magnets, ordered alloys and semimetals, every crystal of over 24 atoms, and those with Pr, Nd or a noble gas. Eleven electron barriers with those metals, seven of them Cr's, were then 0.77 eV off, or 0.43 without Cr on BN, which was 2.2 eV too low. Three more were stopped unfinished.", "properties": {"electron barrier": {"bar": "missed, with an error in a change of substrate of 0.63 eV, against a bar of 0.40 and 1.31 for predicting no change", "least_change_taken_as_resolved": "0.65 eV"}, "hole barrier": {"bar": "missed, with an error in a change of substrate of 0.80 eV, against a bar of 0.40 and 1.71 for predicting no change", "least_change_taken_as_resolved": "0.8 eV"}}, "failed": {"a barrier's change between two metals on one substrate": "an error of 0.44 eV, against a bar of 0.40 and 0.38 for predicting no change", "work of separation": "an error in a change of 1.04 J/m², against a bar of 0.45 and 0.54 for predicting no change"}}, "known_limit": "Against measurements of liquid metals on crystals with a gap, this method's works of separation did worse than predicting no change. They are those of ideal, clean faces, and can be many times the measured ones, above all on diamond, SiC and nitrides. Our DFT code often warns that a k-mesh, which is shifted off Γ, lacks the crystal's symmetry. For 107 bulk crystals with that warning, the HSE06 gaps were within 0.1 eV of VASP's. Its effect on the slabs is untested.", "warnings": ["Only those faces of Y₂GeO₅ that have small cells were tried, so it may have one of lower energy.", "Nothing tests how far the two crystals would react in time, or whether this interface could be grown. Other faces, endings or oxygen contents can give very different values."], "substrate": {"formula": "Y2GeO5", "space_group": "C2/c", "lattice_lengths_A": [14.874, 6.804, 10.409], "face": "(20-1)", "cells_in_the_ending": 1, "outer_planes_before_relaxing": "O, YO at 1.2 Å, YGeO at 1.5 Å, O₂ at 1.8 Å", "on_the_relaxed_bare_face": "each element's outermost atom lies at a depth of 0.0 Å for O, 1.1 Å for Y and 1.2 Å for Ge", "hse06_gap_eV": 5.86, "r2scan_rvv10_gap_without_spin_orbit_coupling_eV": 4.73, "spin_orbit_coupling_included": true, "bare_ionisation_energy_eV": 7.55, "bare_electron_affinity_eV": 1.69}, "film": {"formula": "MgAu", "space_group": "Pm-3m", "lattice_lengths_A": [3.253, 3.253, 3.253], "face": "(110)", "cells_in_the_ending": 1, "outer_planes_before_relaxing": "MgAu, MgAu at 2.3 Å", "on_the_relaxed_bare_face": "each element's outermost atom lies at a depth of 0.0 Å for Mg and 0.2 Å for Au", "note": "The lattice lengths are the unstrained crystal's, and the bare levels the strained film's.", "bare_work_function_eV": 4.06}, "fit": "4 cells of MgAu(110) on 1 of Y₂GeO₅(20-1), with [001] along [010], in 61.5 Å² and 120 atoms; the film is strained by +4.6% and −1.7% in the plane and −1.9% along its normal", "values": {"electron_barrier_eV": 1.4, "hole_barrier_eV": 4.46, "work_of_separation_J_per_m2": 1.15, "shortest_distance_across_A": 2.0, "interface_dipole_eV": 0.97}, "standard_errors": {}, "definitions": {"electron_barrier_eV": "The substrate's conduction edge less the Fermi level.", "hole_barrier_eV": "The Fermi level less the substrate's valence edge.", "work_of_separation_J_per_m2": "The energy to part the interface into two relaxed slabs, with the film still strained.", "shortest_distance_across_A": "The shortest distance between an atom of the substrate and one of the film.", "interface_dipole_eV": "How far joining raises the film's levels against the substrate's, from where a common vacuum level puts them."}, "search": ["the learned potential PET-MAD, with D3's dispersion, relaxed 32 placings, and has a work of separation of 1.30 J/m² for this one", "Y₂GeO₅ ends, before relaxing and in one cell of its face, in O, YO at 1.2 Å, YGeO at 1.5 Å, O₂ at 1.8 Å", "MgAu ends, before relaxing and in one cell of its face, in MgAu, MgAu at 2.3 Å"], "other_endings": [], "bonding": "shortest distance across 2.00 Å (Mg–O, the film's atom first); contacts within 1.17 times their covalent radii and 0.7 Å of both atoms' shortest: Mg–O 6.5 per nm² at 2.00–2.17 Å, Au–Y 6.5 per nm² at 3.12–3.56 Å, Mg–Y 1.6 per nm² at 3.30 Å", "structure": {"cell_A": [[6.804, 0.0, 0.0], [-3.402, 9.044, 0.0], [0.0, 0.0, 43.2]], "symbols": "O O Y O Y Ge O O O O Ge Y O Y O O O O Y O Y Ge O O O O Ge Y O Y O O O O Y O Y Ge O O O O Ge Y O Y O O O O Y O Y Ge O O O O Ge Y O Y O O O O Y O Y Ge O O O O Ge Y O Y O O Mg Au Mg Au Mg Au Mg Au Mg Au Mg Au Mg Au Mg Au Mg Au Mg Au Mg Au Mg Au Mg Au Mg Au Mg Au Mg Au Mg Au Mg Au Mg Au Mg Au", "substrate_atoms": 80, "positions_from_the_learned_potential_A": [[0.3, 5.42, 7.33], [-0.33, 1.49, 8.05], [1.76, 0.9, 8.42], [1.78, 3.17, 8.47], [-0.34, 3.69, 8.58], [0.66, 6.6, 8.52], [4.33, 4.53, 8.88], [-0.47, 7.99, 8.42], [3.59, 1.7, 9.46], [-0.02, 5.78, 9.98], [3.14, 3.41, 9.52], [-2.22, 6.67, 9.58], [2.24, 7.18, 9.1], [5.42, 0.47, 9.64], [-2.59, 8.91, 10.04], [-0.85, 2.58, 10.55], [2.55, 3.97, 11.06], [4.05, 6.58, 11.62], [1.68, 5.99, 11.78], [2.0, 8.64, 11.92], [-2.54, 8.83, 12.25], [-0.63, 2.99, 12.21], [2.87, 0.81, 12.42], [0.08, 4.54, 12.59], [0.01, 7.14, 12.87], [0.49, 1.87, 12.92], [0.65, 8.76, 13.08], [2.51, 2.92, 13.08], [4.77, 3.1, 13.28], [-1.75, 5.7, 13.4], [2.73, 5.16, 13.62], [-2.35, 7.79, 14.21], [4.46, 0.21, 14.69], [2.73, 2.84, 15.27], [5.05, 2.3, 15.49], [4.77, 4.9, 15.61], [2.51, 5.08, 15.81], [-2.75, 8.29, 15.82], [0.49, 6.13, 15.97], [0.01, 0.86, 16.03], [-0.01, 3.41, 16.5], [2.91, 7.19, 16.56], [-0.65, 5.03, 16.71], [0.89, 8.24, 16.72], [-1.37, 8.42, 16.91], [1.75, 1.97, 17.04], [4.07, 1.44, 17.26], [2.35, 4.07, 17.84], [-1.05, 5.52, 18.32], [0.67, 8.16, 18.9], [-1.65, 7.62, 19.12], [2.03, 1.17, 19.24], [4.29, 1.35, 19.44], [2.75, 4.56, 19.45], [-0.49, 2.41, 19.6], [3.41, 6.17, 19.68], [3.39, 8.76, 20.16], [3.88, 3.47, 20.25], [0.66, 1.32, 20.35], [-0.88, 4.5, 20.3], [1.37, 4.7, 20.55], [1.65, 7.29, 20.62], [-0.67, 6.74, 20.91], [4.26, 0.27, 21.46], [1.13, 1.83, 21.95], [-0.6, 4.46, 22.53], [1.71, 3.94, 22.76], [1.44, 6.45, 22.84], [-0.87, 6.64, 23.03], [4.11, 0.79, 23.1], [-2.77, 7.84, 23.14], [3.29, 2.33, 23.44], [3.62, 5.15, 23.66], [-0.23, 8.64, 24.02], [2.86, 6.74, 23.84], [1.01, 0.91, 24.03], [5.66, 1.21, 23.77], [5.23, 3.43, 24.13], [0.64, 3.08, 24.52], [2.39, 7.56, 25.3], [3.67, 3.32, 35.87], [1.97, 1.05, 35.67], [3.67, 1.06, 33.54], [1.97, 3.32, 33.55], [3.67, 3.32, 31.3], [1.97, 1.06, 31.3], [3.7, 1.08, 29.11], [1.9, 3.24, 29.1], [3.66, 3.44, 27.02], [2.01, 0.92, 26.95], [0.27, 7.84, 35.87], [-1.43, 5.58, 35.67], [0.27, 5.58, 33.54], [-1.43, 7.84, 33.55], [0.27, 7.84, 31.3], [-1.43, 5.58, 31.3], [0.22, 5.61, 29.06], [-1.37, 7.83, 29.03], [0.49, 8.06, 25.95], [-1.13, 5.65, 26.46], [0.27, 3.32, 35.87], [5.38, 1.05, 35.67], [0.27, 1.06, 33.54], [5.37, 3.32, 33.55], [0.27, 3.32, 31.3], [5.37, 1.06, 31.3], [0.23, 1.02, 29.04], [5.46, 3.41, 29.08], [0.53, 3.23, 26.52], [5.29, 1.31, 26.94], [3.67, 7.84, 35.87], [1.97, 5.58, 35.67], [3.67, 5.58, 33.54], [1.97, 7.84, 33.55], [3.67, 7.84, 31.3], [1.97, 5.58, 31.3], [3.7, 5.64, 29.06], [1.88, 7.87, 28.89], [3.7, 7.79, 26.8], [1.86, 5.51, 27.04]], "relaxed_positions_A": [[0.3, 5.42, 7.33], [-0.33, 1.49, 8.05], [1.76, 0.9, 8.42], [1.78, 3.17, 8.47], [-0.34, 3.69, 8.58], [0.66, 6.6, 8.52], [4.33, 4.53, 8.88], [-0.47, 7.99, 8.42], [3.59, 1.7, 9.46], [-0.02, 5.78, 9.98], [3.14, 3.41, 9.52], [-2.22, 6.67, 9.58], [2.24, 7.18, 9.1], [5.42, 0.47, 9.64], [-2.59, 8.91, 10.04], [-0.85, 2.58, 10.55], [2.55, 3.97, 11.06], [4.05, 6.58, 11.62], [1.68, 5.99, 11.78], [2.0, 8.64, 11.92], [-2.54, 8.83, 12.25], [-0.63, 2.99, 12.21], [2.87, 0.81, 12.42], [0.08, 4.54, 12.59], [0.01, 7.14, 12.87], [0.49, 1.87, 12.92], [0.65, 8.76, 13.08], [2.51, 2.92, 13.08], [4.77, 3.1, 13.28], [-1.75, 5.7, 13.4], [2.73, 5.16, 13.62], [-2.35, 7.79, 14.21], [4.46, 0.21, 14.69], [2.73, 2.84, 15.27], [5.05, 2.3, 15.49], [4.77, 4.9, 15.61], [2.51, 5.08, 15.81], [-2.75, 8.29, 15.82], [0.49, 6.13, 15.97], [0.01, 0.86, 16.03], [-0.01, 3.41, 16.5], [2.91, 7.19, 16.56], [-0.65, 5.03, 16.71], [0.89, 8.24, 16.72], [-1.37, 8.42, 16.91], [1.75, 1.97, 17.04], [4.07, 1.44, 17.26], [2.35, 4.07, 17.84], [-1.05, 5.52, 18.32], [0.67, 8.16, 18.9], [-1.65, 7.62, 19.12], [2.03, 1.17, 19.24], [4.29, 1.35, 19.44], [2.75, 4.56, 19.45], [-0.49, 2.41, 19.6], [3.39, 6.18, 19.64], [3.39, 8.76, 20.13], [3.9, 3.47, 20.2], [0.66, 1.32, 20.35], [-0.87, 4.51, 20.33], [1.38, 4.7, 20.54], [1.65, 7.29, 20.64], [-0.67, 6.73, 20.89], [4.25, 0.27, 21.44], [1.12, 1.83, 21.94], [-0.61, 4.47, 22.52], [1.69, 3.94, 22.79], [1.42, 6.47, 22.84], [-0.89, 6.65, 23.04], [4.09, 0.8, 23.09], [-2.79, 7.84, 23.09], [3.28, 2.35, 23.39], [3.59, 5.15, 23.62], [-0.25, 8.66, 24.01], [2.85, 6.75, 23.85], [1.0, 0.9, 24.02], [5.64, 1.21, 23.76], [5.2, 3.44, 24.13], [0.62, 3.06, 24.52], [2.41, 7.59, 25.3], [3.66, 3.34, 35.96], [1.96, 1.07, 35.76], [3.66, 1.08, 33.63], [1.95, 3.34, 33.64], [3.66, 3.34, 31.39], [1.96, 1.08, 31.39], [3.65, 1.11, 29.2], [1.85, 3.28, 29.14], [3.68, 3.5, 27.06], [2.0, 0.92, 26.97], [0.26, 7.86, 35.96], [-1.44, 5.6, 35.76], [0.25, 5.6, 33.63], [-1.45, 7.86, 33.64], [0.26, 7.86, 31.39], [-1.44, 5.6, 31.39], [0.18, 5.62, 29.14], [-1.37, 7.85, 29.06], [0.51, 8.09, 25.95], [-1.07, 5.7, 26.35], [0.26, 3.34, 35.96], [5.36, 1.07, 35.76], [0.25, 1.08, 33.63], [5.35, 3.34, 33.64], [0.26, 3.34, 31.39], [5.36, 1.08, 31.39], [0.22, 1.01, 29.11], [5.45, 3.39, 29.16], [0.53, 3.24, 26.51], [5.24, 1.33, 27.01], [3.66, 7.86, 35.96], [1.96, 5.6, 35.76], [3.66, 5.6, 33.63], [1.95, 7.86, 33.64], [3.66, 7.86, 31.39], [1.96, 5.6, 31.39], [3.69, 5.67, 29.16], [1.82, 7.89, 28.85], [3.74, 7.73, 26.81], [1.85, 5.52, 27.12]], "largest_force_eV_per_A": 0.049}, "run_times": ["structure search with the learned potential PET-MAD and D3 (120 atoms): 219 s on 16 vCPUs (Intel Xeon).", "r²SCAN+rVV10 potentials and edges of a bulk crystal in our DFT code (32 atoms): 24 s on 16 vCPUs (Intel Xeon).", "HSE06 band edges of a bulk crystal in our DFT code (32 atoms): 8 s on 60 vCPUs (AMD EPYC).", "r²SCAN+rVV10 relaxation of a slab in our DFT code, 3 runs (40 to 120 atoms): 66 to 790 s each on 16 vCPUs (Intel Xeon).", "r²SCAN+rVV10 single point of a slab in our DFT code, 3 runs (40 to 120 atoms): 49 to 767 s each on 16 vCPUs (Intel Xeon)."]}